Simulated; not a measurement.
{"material": "R-3c Ga₂O₃(10-11) on Fm-3m YN(100)", "family": "junctions of semiconductors and insulators", "design": {"substrate": "YN", "film": "Ga2O3 R-3c", "fit": 1}, "method": "One abrupt interface between two stoichiometric slabs in vacuum, at 0 K, with the film strained to the substrate. Indices are on the axes of each space group's standard setting. Each crystal was relaxed beforehand in r²SCAN+rVV10 in VASP. The learned potential PET-MAD ranked its faces and endings, and with D3 chose the arrangement, and but for magnetic metals and some other magnets set the film's thinning and inner displacements and each slab's far face, which DFT holds as they are. r²SCAN+rVV10 in our DFT code (PAW, 480 eV, dipole correction) relaxed up to 6 Å on each side of the interface, and the same atoms of each slab alone, for up to three pairs of endings. The values are those of the pair with the highest work of separation less the cost of its two cuts, which is the potential's less what the bare slabs gain in DFT. Band edges are those of the unstrained bulk crystals in HSE06, plus any spin–orbit shift from r²SCAN in VASP, lined up by the atoms' potentials in each slab's middle, and followed to the interface along any field there.", "check_against_measurements": {"summary": "The valence offsets were compared with published measurements on 103 pairs, whatever face was measured, and the conduction offsets on 40, many of them derived from measured gaps. They were 0.91 and 0.93 eV off (root mean square). Half of the valence offsets were within 0.38 eV, but 19 missed by over 1 eV, and the worst by 3.9 eV. Sorted afterwards, those with a face that is said to be made neutral by a partly filled plane, or with a warning of a field, did no better than predicting no change, and those with a gap of over 6 eV were about 1.2 eV off. The work and the dipole are unchecked. About a fifth of the library was added after this comparison: most of its magnets, ordered alloys and semimetals, every crystal of over 24 atoms, and those with Pr, Nd or a noble gas.", "properties": {"valence offset": {"bar": "missed, with a mean error in a change of 0.92 eV, against a bar of 0.35 and 1.76 for predicting no change", "least_change_taken_as_resolved": "0.95 eV"}, "conduction offset": {"bar": "missed, with a mean error in a change of 0.70 eV, against a bar of 0.35 and 1.42 for predicting no change", "least_change_taken_as_resolved": "0.95 eV"}}}, "known_limit": "Our DFT code often warns that a k-mesh, which is shifted off Γ, lacks the crystal's symmetry. For 107 bulk crystals with that warning, the HSE06 gaps were within 0.1 eV of VASP's. Its effect on the slabs is untested.", "warnings": ["Nothing tests how far the two crystals would react in time, or whether this interface could be grown. Other faces, endings or oxygen contents can give very different values."], "caution": "Some of these results are doubtful; see the notes after them.", "substrate": {"formula": "YN", "space_group": "Fm-3m", "lattice_lengths_A": [4.887, 4.887, 4.887], "face": "(100)", "cells_in_the_ending": 1, "outer_planes_before_relaxing": "YN, YN at 2.4 Å", "on_the_relaxed_bare_face": "each element's outermost atom lies at a depth of 0.0 Å for Y and 0.0 Å for N", "hse06_gap_eV": 1.06, "r2scan_rvv10_gap_without_spin_orbit_coupling_eV": 0.55, "spin_orbit_coupling_included": true, "bare_ionisation_energy_eV": 4.0, "bare_electron_affinity_eV": 2.94}, "film": {"formula": "Ga2O3", "space_group": "R-3c", "lattice_lengths_A": [4.985, 4.985, 13.421], "face": "(10-11)", "cells_in_the_ending": 1, "outer_planes_before_relaxing": "O, Ga at 0.4 Å, O at 0.8 Å, Ga at 1.2 Å", "on_the_relaxed_bare_face": "each element's outermost atom lies at a depth of 0.0 Å for O and 0.8 Å for Ga", "note": "The lattice lengths are the unstrained crystal's, and the bare levels the strained film's.", "hse06_gap_eV": 4.63, "r2scan_rvv10_gap_without_spin_orbit_coupling_eV": 3.53, "spin_orbit_coupling_included": true, "bare_ionisation_energy_eV": 9.14, "bare_electron_affinity_eV": 4.51}, "fit": "2 cells of Ga₂O₃(10-11) on 4 of YN(100), with [1-210] along [001], in 47.8 Å² and 170 atoms; the film is strained by +4.0% and −2.0% in the plane and −0.3% along its normal", "values": {"valence_offset_eV": -2.38, "conduction_offset_eV": 1.19, "work_of_separation_J_per_m2": 1.81, "shortest_distance_across_A": 1.97, "interface_dipole_eV": 2.76, "alignment": "straddling (type I), with the lower conduction edge in YN and the higher valence edge in YN"}, "standard_errors": {}, "definitions": {"valence_offset_eV": "The film's valence edge less the substrate's.", "conduction_offset_eV": "The film's conduction edge less the substrate's.", "work_of_separation_J_per_m2": "The energy to part the interface into two relaxed slabs, with the film still strained.", "shortest_distance_across_A": "The shortest distance between an atom of the substrate and one of the film.", "interface_dipole_eV": "How far joining raises the film's levels against the substrate's, from where a common vacuum level puts them."}, "search": ["the learned potential PET-MAD, with D3's dispersion, relaxed 32 placings, and has a work of separation of 1.95 J/m² for this one", "YN ends, before relaxing and in one cell of its face, in YN, YN at 2.4 Å", "Ga₂O₃ ends, before relaxing and in one cell of its face, in O, Ga at 0.4 Å, O at 0.8 Å, Ga at 1.2 Å"], "other_endings": [], "bonding": "shortest distance across 1.97 Å (Ga–N, the film's atom first); contacts within 1.17 times their covalent radii and 0.7 Å of both atoms' shortest: Ga–N 6.3 per nm² at 1.97–2.08 Å, O–Y 12.6 per nm² at 2.25–2.55 Å", "structure": {"cell_A": [[3.455, 3.455, 0.0], [-6.911, 6.911, 0.0], [0.0, 0.0, 56.0]], "symbols": "Y N Y N Y N Y N Y N Y N Y N Y N Y N Y N Y N Y N Y N Y N Y N Y N Y N Y N Y N Y N Y N Y N Y N Y N Y N Y N Y N Y N Y N Y N Y N Y N Y N Y N Y N Y N Y N Y N Y N Y N O Ga O Ga O O Ga O Ga O O Ga O Ga O O Ga O Ga O O Ga O Ga O O Ga O Ga O O Ga O Ga O O Ga O Ga O O Ga O Ga O O Ga O Ga O O Ga O Ga O O Ga O Ga O O Ga O Ga O O Ga O Ga O O Ga O Ga O O Ga O Ga O O Ga O Ga O O Ga O Ga O", "substrate_atoms": 80, "positions_from_the_learned_potential_A": [[-1.73, 5.18, 7.04], [-0.0, 6.91, 7.07], [-3.45, 3.46, 9.42], [-1.73, 5.18, 9.4], [-1.73, 5.18, 11.87], [-0.0, 3.46, 11.87], [-0.0, 6.91, 14.32], [-1.73, 5.18, 14.32], [-1.73, 5.18, 16.76], [-3.46, 6.91, 16.76], [-3.46, 3.46, 19.2], [-1.73, 5.18, 19.2], [-1.73, 5.18, 21.65], [-0.0, 3.46, 21.65], [-3.46, 3.46, 24.09], [-1.73, 5.18, 24.09], [-1.73, 5.23, 26.57], [-3.45, 6.87, 26.54], [-3.41, 3.58, 29.25], [-1.53, 5.29, 29.15], [-1.73, 8.64, 7.04], [-3.46, 6.91, 7.07], [-3.45, 6.91, 9.42], [-1.73, 8.64, 9.4], [-1.73, 8.64, 11.87], [-0.0, 6.91, 11.87], [-3.46, 6.91, 14.32], [-1.73, 8.64, 14.32], [-1.73, 8.64, 16.76], [-6.91, 6.91, 16.76], [-3.46, 6.91, 19.2], [-1.73, 8.64, 19.2], [-1.73, 8.64, 21.65], [-0.0, 6.91, 21.65], [-3.46, 6.91, 24.09], [-1.73, 8.64, 24.09], [-1.69, 8.6, 26.57], [3.43, 3.46, 26.46], [-3.47, 6.89, 29.2], [-1.83, 8.58, 28.83], [-5.18, 8.64, 7.04], [3.45, 3.45, 7.07], [-6.91, 6.91, 9.42], [1.72, 1.73, 9.4], [1.73, 1.73, 11.87], [-3.46, 6.91, 11.87], [3.46, 3.46, 14.32], [-5.18, 8.64, 14.32], [1.73, 1.73, 16.76], [-0.0, 3.46, 16.76], [0.0, 0.0, 19.2], [1.73, 1.73, 19.2], [1.73, 1.73, 21.65], [-3.46, 6.91, 21.65], [0.0, 0.0, 24.09], [1.73, 1.73, 24.09], [-5.18, 8.59, 26.51], [-0.02, 3.47, 26.52], [-3.47, 10.24, 28.82], [-5.2, 8.58, 28.87], [1.73, 5.18, 7.04], [-0.0, 3.45, 7.07], [0.0, 3.46, 9.42], [1.72, 5.18, 9.4], [1.73, 5.18, 11.87], [3.46, 3.46, 11.87], [-0.0, 3.46, 14.32], [1.73, 5.18, 14.32], [1.73, 5.18, 16.76], [-0.0, 6.91, 16.76], [0.0, 3.46, 19.2], [1.73, 5.18, 19.2], [-1.73, 1.73, 21.65], [3.46, 3.46, 21.65], [0.0, 3.46, 24.09], [1.73, 5.18, 24.09], [1.7, 5.21, 26.56], [-3.42, 3.5, 26.54], [-0.06, 3.49, 28.89], [1.68, 5.19, 28.89], [-3.99, 6.39, 48.96], [-3.44, 7.9, 48.19], [-3.6, 9.75, 48.07], [1.48, 3.33, 47.76], [-0.0, 2.25, 47.42], [-4.57, 7.8, 46.64], [-6.37, 7.3, 46.5], [2.01, 3.86, 45.97], [-3.17, 7.52, 45.42], [-2.51, 9.28, 45.19], [0.38, 1.61, 44.74], [1.04, 3.34, 44.35], [-4.11, 7.08, 43.87], [-6.12, 7.03, 43.52], [2.48, 2.94, 43.12], [-1.92, 8.67, 42.68], [-3.68, 8.03, 42.29], [-5.71, 7.97, 41.88], [1.26, 3.09, 41.47], [1.91, 4.85, 41.07], [-3.84, 9.24, 40.63], [0.26, 0.64, 40.24], [0.33, 2.67, 39.83], [-3.42, 7.79, 39.42], [-5.19, 7.15, 39.02], [2.51, 4.25, 38.58], [0.75, 3.6, 38.19], [-3.01, 8.72, 37.78], [-6.4, 7.3, 37.37], [1.15, 2.15, 36.97], [-4.59, 6.54, 36.54], [-3.9, 8.28, 36.17], [2.99, 3.42, 35.67], [0.98, 3.27, 35.39], [-2.47, 7.85, 34.98], [-5.23, 8.53, 34.33], [0.07, 0.72, 33.98], [1.95, 4.66, 33.1], [-3.62, 7.96, 33.29], [-2.84, 9.61, 32.99], [0.44, 3.22, 31.09], [-4.68, 5.56, 32.17], [-4.36, 7.56, 31.59], [1.27, 1.63, 30.78], [-0.16, 0.47, 30.89], [1.19, 4.66, 48.96], [-1.71, 2.72, 48.19], [-1.87, 4.57, 48.07], [-3.7, 5.06, 47.76], [-1.73, 7.44, 47.42], [0.61, 6.08, 46.64], [-1.19, 5.58, 46.5], [-3.17, 5.58, 45.97], [-1.44, 2.34, 45.42], [-0.78, 4.1, 45.19], [-1.35, 6.79, 44.74], [-4.14, 5.07, 44.35], [1.07, 5.35, 43.87], [-0.94, 5.31, 43.52], [-2.71, 4.66, 43.12], [-0.19, 3.49, 42.68], [-1.95, 2.84, 42.29], [-0.53, 6.24, 41.88], [-3.92, 4.82, 41.47], [-3.27, 6.58, 41.07], [-2.11, 4.06, 40.63], [-1.46, 5.82, 40.24], [-1.4, 7.86, 39.83], [-1.7, 2.61, 39.42], [-0.01, 5.42, 39.02], [-2.67, 5.98, 38.58], [-4.44, 5.33, 38.19], [-1.29, 3.54, 37.78], [-1.22, 5.57, 37.37], [-0.57, 7.33, 36.97], [0.59, 4.82, 36.54], [-2.17, 3.12, 36.15], [-2.15, 5.14, 35.75], [-4.16, 5.05, 35.37], [-0.74, 2.82, 34.9], [0.03, 6.69, 34.5], [-1.72, 6.05, 34.11], [-3.72, 6.0, 33.76], [-2.06, 2.97, 33.25], [-1.37, 4.63, 32.88], [-1.82, 7.2, 32.39], [1.63, 4.66, 31.1], [0.49, 6.11, 31.43], [-1.53, 5.56, 31.28], [-3.39, 5.29, 30.88]], "relaxed_positions_A": [[-1.73, 5.18, 7.04], [-0.0, 6.91, 7.07], [-3.45, 3.46, 9.42], [-1.73, 5.18, 9.4], [-1.73, 5.18, 11.87], [0.0, 3.46, 11.87], [0.0, 6.91, 14.32], [-1.73, 5.18, 14.32], [-1.73, 5.18, 16.76], [-3.46, 6.91, 16.76], [-3.46, 3.46, 19.2], [-1.73, 5.18, 19.2], [-1.73, 5.18, 21.65], [0.0, 3.46, 21.65], [-3.46, 3.46, 24.09], [-1.73, 5.18, 24.09], [-1.75, 5.24, 26.53], [-3.45, 6.87, 26.53], [-3.45, 3.61, 29.23], [-1.49, 5.29, 29.21], [-1.73, 8.64, 7.04], [-3.46, 6.91, 7.07], [-3.45, 6.91, 9.42], [-1.73, 8.64, 9.4], [-1.73, 8.64, 11.87], [0.0, 6.91, 11.87], [-3.46, 6.91, 14.32], [-1.73, 8.64, 14.32], [-1.73, 8.64, 16.76], [-6.91, 6.91, 16.76], [-3.46, 6.91, 19.2], [-1.73, 8.64, 19.2], [-1.73, 8.64, 21.65], [0.0, 6.91, 21.65], [-3.46, 6.91, 24.09], [-1.73, 8.64, 24.09], [-1.69, 8.6, 26.56], [3.44, 3.46, 26.5], [-3.48, 6.91, 29.24], [-1.84, 8.61, 28.85], [-5.18, 8.64, 7.04], [3.45, 3.45, 7.07], [-6.91, 6.91, 9.42], [1.72, 1.73, 9.4], [1.73, 1.73, 11.87], [-3.46, 6.91, 11.87], [3.46, 3.46, 14.32], [-5.18, 8.64, 14.32], [1.73, 1.73, 16.76], [0.0, 3.46, 16.76], [0.0, 0.0, 19.2], [1.73, 1.73, 19.2], [1.73, 1.73, 21.65], [-3.46, 6.91, 21.65], [0.0, 0.0, 24.09], [1.73, 1.73, 24.09], [-5.17, 8.59, 26.5], [-0.02, 3.47, 26.52], [-3.44, 10.24, 28.85], [-5.18, 8.59, 28.9], [1.73, 5.18, 7.04], [-0.0, 3.45, 7.07], [0.0, 3.46, 9.42], [1.72, 5.18, 9.4], [1.73, 5.18, 11.87], [3.46, 3.46, 11.87], [0.0, 3.46, 14.32], [1.73, 5.18, 14.32], [1.73, 5.18, 16.76], [0.0, 6.91, 16.76], [0.0, 3.46, 19.2], [1.73, 5.18, 19.2], [-1.73, 1.73, 21.65], [3.46, 3.46, 21.65], [0.0, 3.46, 24.09], [1.73, 5.18, 24.09], [1.7, 5.2, 26.52], [-3.42, 3.5, 26.56], [-0.08, 3.46, 28.83], [1.68, 5.2, 28.86], [-3.93, 6.37, 48.92], [-3.38, 7.89, 48.15], [-3.54, 9.74, 48.03], [1.54, 3.32, 47.72], [0.06, 2.24, 47.38], [-4.51, 7.79, 46.59], [-6.31, 7.29, 46.46], [2.08, 3.84, 45.93], [-3.1, 7.51, 45.38], [-2.44, 9.27, 45.15], [0.44, 1.59, 44.7], [1.1, 3.32, 44.31], [-4.05, 7.07, 43.82], [-6.06, 7.02, 43.47], [2.54, 2.92, 43.07], [-1.85, 8.66, 42.64], [-3.62, 8.01, 42.25], [-5.65, 7.95, 41.83], [1.33, 3.08, 41.42], [1.97, 4.84, 41.03], [-3.77, 9.23, 40.59], [0.33, 0.63, 40.19], [0.4, 2.66, 39.79], [-3.36, 7.78, 39.37], [-5.13, 7.13, 38.97], [2.57, 4.23, 38.54], [0.81, 3.59, 38.15], [-2.95, 8.71, 37.73], [-6.34, 7.29, 37.32], [1.22, 2.14, 36.93], [-4.53, 6.53, 36.49], [-3.9, 8.29, 36.14], [3.08, 3.35, 35.69], [1.05, 3.41, 35.16], [-2.45, 7.81, 34.95], [-5.18, 8.46, 34.3], [0.14, 0.61, 34.01], [1.78, 4.39, 33.56], [-3.6, 7.9, 33.27], [-2.82, 9.55, 32.94], [0.48, 3.31, 31.02], [-4.67, 5.5, 32.16], [-4.35, 7.55, 31.56], [1.3, 1.7, 30.82], [-0.19, 0.6, 30.97], [1.25, 4.65, 48.92], [-1.65, 2.71, 48.15], [-1.81, 4.55, 48.03], [-3.64, 5.05, 47.72], [-1.67, 7.42, 47.38], [0.67, 6.06, 46.59], [-1.12, 5.56, 46.46], [-3.11, 5.57, 45.93], [-1.38, 2.32, 45.38], [-0.72, 4.09, 45.15], [-1.29, 6.78, 44.7], [-4.08, 5.05, 44.31], [1.13, 5.34, 43.82], [-0.88, 5.29, 43.47], [-2.64, 4.65, 43.07], [-0.13, 3.48, 42.64], [-1.89, 2.83, 42.25], [-0.47, 6.22, 41.83], [-3.86, 4.8, 41.42], [-3.21, 6.56, 41.03], [-2.05, 4.05, 40.59], [-1.4, 5.81, 40.19], [-1.33, 7.84, 39.79], [-1.63, 2.59, 39.37], [0.06, 5.41, 38.97], [-2.61, 5.96, 38.54], [-4.37, 5.31, 38.15], [-1.22, 3.52, 37.73], [-1.16, 5.56, 37.32], [-0.51, 7.32, 36.93], [0.65, 4.8, 36.49], [-2.11, 3.1, 36.1], [-2.11, 5.12, 35.73], [-4.14, 5.02, 35.34], [-0.69, 2.82, 34.85], [0.05, 6.66, 34.49], [-1.68, 5.99, 34.08], [-3.7, 5.95, 33.73], [-2.01, 2.84, 33.28], [-1.36, 4.56, 32.87], [-1.79, 7.13, 32.35], [1.62, 4.77, 30.79], [0.62, 6.1, 31.51], [-1.55, 5.46, 31.28], [-3.4, 5.25, 30.87]], "largest_force_eV_per_A": 0.234}, "notes_on_the_results": {"warnings": ["The joined cell has rearranged, moving an atom of O in Ga₂O₃ by 1.9 Å, and another search could end elsewhere.", "The crystals have begun to react or mix, and the values include that. These atoms have lost at least half of their shortest bonds to their own crystal, and are bonded to the other: 1 O of Ga₂O₃ (from Ga to Y)."]}, "run_times": ["structure search with the learned potential PET-MAD and D3 (170 atoms): 521 s on 16 vCPUs (AMD EPYC).", "r²SCAN+rVV10 potentials and edges of a bulk crystal in our DFT code, 2 runs (2 to 10 atoms): 4 to 5 s each on 16 vCPUs (AMD EPYC).", "HSE06 band edges of a bulk crystal in our DFT code, 2 runs (2 to 10 atoms): 5 to 7 s each on 16 vCPUs (AMD EPYC).", "r²SCAN+rVV10 relaxation of a slab in our DFT code, 3 runs (80 to 170 atoms): 26 to 624 s each on 16 vCPUs (AMD EPYC, Intel Xeon).", "r²SCAN+rVV10 single point of a slab in our DFT code, 3 runs (80 to 170 atoms): 23 to 87 s each on 16 vCPUs (AMD EPYC, Intel Xeon)."]}